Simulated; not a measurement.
{"formula": "Ca2Pd2Au", "space_group": "Immm", "property": "orbital make-up of the electronic states", "method": {"name": "r²SCAN, with Löwdin's projections of the states", "program": "our DFT code", "known_error": "In our tests on 61 crystals, our DFT code and VASP agreed within 0.05 eV on a centre and 1 point on a share nine times in ten, but another choice of orbitals often changes a share by 10 to 60% of itself, and typically moves a centre by 0.1 eV, or by 0.3 for an early metal's d and 0.7 for a metal's p."}, "notes": ["Our DFT code projects the states on free atoms' orbitals, made orthogonal by Löwdin's method, and our own script averages over energy, so counts and shares are approximate.", "A shell's centre is the mean energy of the middle 80% of its filled states, over all its element's atoms, and its marks are the means around their 10% and 90% points. Its count includes its share of the bonds, so a formally empty shell has one too.", "Energies are from the Fermi level, and states are counted down to −12 eV. A shell may have gaps between its marks, so its centre is a mean and needn't be a level. Weight in a distant band can pull a mark far out, and the centre too.", "Densities of states are of both spins, and are converged to about 5%, except beside narrow peaks and in dips. Those at the Fermi level are averaged over about 0.1 eV, so beside a steep edge they take in its tail.", "The empty d shell of Ca is projected on for the shares, and not for the counts.", "The d shell of Ca is wide enough to take in part of the neighbours' states, so its weight at the Fermi level can be too high.", "These states are calculated without spin–orbit coupling, which would split Au 5d."], "caution": "Some of these results are doubtful; see the notes after them.", "structure": {"cell": {"a": 4.546, "b": 5.673, "c": 8.355}, "sites": [["Ca", "4i", 0, 0, 0.2984], ["Pd", "4g", 0, 0.2659, 0], ["Au", "2b", 0, 0.5, 0.5]], "relaxed_in": "r²SCAN", "starting_structure": "a guess, made by putting other elements into another crystal's structure, and relaxing or resizing it with learned potentials"}, "values": {"filled_shells": {"Pd 4d": {"electrons_per_atom": 9.6, "centre_eV": -2.81, "lower_mark_eV": -4.4, "upper_mark_eV": -1.7}, "Au 5d": {"electrons_per_atom": 9.8, "centre_eV": -4.61, "lower_mark_eV": -5.3, "upper_mark_eV": -2.6}}, "states_at_the_fermi_level_per_eV_per_atom": 0.3, "mean_states_per_eV_per_atom_in_ranges_from_the_fermi_level": {"−1.5 to 0 eV": 0.39, "−0.3 to 0 eV": 0.28, "0 to 0.3 eV": 0.33, "0 to 1.5 eV": 0.48}, "shares_at_the_fermi_level_percent": {"Ca 3d": 26, "Pd 4d": 17, "Au 5d": 5, "the rest": 52}, "states_at_the_fermi_level_per_eV_per_atom_of_its_element": {"Ca 3d": 0.19, "Pd 4d": 0.12, "Au 5d": 0.072}}, "ground_state": {"method": "r²SCAN", "program": "our DFT code", "energy_above_hull_meV_per_atom": 7, "magnetic_order": "none"}, "notes_on_the_results": {"notes": ["Within 1.5 eV of the Fermi level the density of states, per eV and atom and averaged over about 0.1 eV, is highest (0.63) at the upper end of that range. Within 1.5 eV of the Fermi level it is lowest (0.28) at −0.25 eV.", "The rest of the states lies in shells that aren't named, such as most elements' outer s, or in no orbital, as between the atoms. At the Fermi level it is so large that the named shells are a poor description. Most metals' empty p shells aren't projected on, so their neighbours' counts and shares take in part of that weight."]}, "run_times": {"this_property": ["Our DFT code, r²SCAN single point with density of states, 2 runs (5 atoms, 10×10×10 k-mesh, 19×19×19 k-mesh for the density of states): 21 to 25 s each on 16 vCPUs (AMD EPYC).", "Of these, the runs added for the analysis of the shells (methods run: r²SCAN) used 6.7 vCPU-minutes.", "Of these, the runs added for the analysis of the Fermi level (methods run: r²SCAN) used 5.6 vCPU-minutes.", "A calculation may also rest on runs that weren't added for it."]}}